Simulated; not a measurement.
{"property": "nucleation of a metal on a surface: a small cluster, flat against heaped", "metal": "Ta", "atoms": 2, "substrate": "bare Si(100), with buckled dimers (p(2×2))", "series": ["Ta clusters on bare Si(100), with buckled dimers (p(2×2)), by the number of atoms", "Clusters of 2 atoms on bare Si(100), with buckled dimers (p(2×2)), by the metal", "Clusters of 2 Ta atoms, by the substrate"], "slab": "The slab was cut from the bulk crystal, with 7 atomic layers and an H-capped back. The lowest 2 layers and their H are held. Its cell has 72 atoms. The p(2×2) buckling stands in for the real face's closely related c(4×2).", "method": "Plane-wave PAW DFT, with a dipole correction, a 2×2 k-mesh shifted off Γ and 0.03 eV of Gaussian smearing, from which the energies are extrapolated to none. r²SCAN+rVV10 (cutoff 510 eV) chose the structures. PBEsol (510 eV) and rev-vdW-DF2 (510 eV) relaxed those again wherever they give a value, with no wider search. All are on r²SCAN+rVV10's lattice. HSE06+D3(BJ) (510 eV) gives single points on r²SCAN+rVV10's structures. In the DFT code each final energy had a search for lower electronic states with collinear spins, which doesn't try every magnetic order. There is no spin–orbit, zero-point or thermal term, and no vibrations were calculated. The free atom is in each method's lowest state, which needn't be the real atom's.", "search": "The learned potentials PET-MAD-S v1.6.0 and PET-OMat-S v1.0.0 (with D3) and a third one relaxed 350 random, grown and altered starts, and any that split or came within 4.3 Å of its periodic image was dropped. r²SCAN+rVV10 at 450 eV on a 1×1 k-mesh shifted off Γ began to relax 12 of their low structures, and went on with 4, of which 3 had the full settings. A potential also chose some of the relaxations' steps, but every structure here ends on DFT's own forces (at most 0.06 eV/Å, or 0.08 in the other relaxed methods). In rev-vdW-DF2 the lone adatom is a lower one, at another site or spin than the one that is printed, from a separate search for its diffusion in the same cell. The clusters had no such search, so that is left out of the agreement on the binding's sign.", "definitions": "A cluster is heaped if an atom sits on top of others, or stands over 1.2 Å above one and clearly further from the slab, so an upright one counts. Any other is called flat, and can be tilted, puckered or even three-dimensional. Either may be a saddle. One under which a bond of the slab has parted counts apart, as reacted. Reactions, alloying and defects weren't searched for. But for their difference, the energies are of the lower of flat and heaped, and a positive binding is a gain.", "known_errors": "This method missed our own marks against measurements. In r²SCAN+rVV10, dimers' binding on metals had a median error of 47% (0.09 eV; always guessing the measured median gives 34%), too strong in 6 of 14, with the right sign in 10 of 11 changes over 0.1 eV. Lone atoms' binding, nearly all on metals, had a median error of 26% (0.53 eV; always guessing the measured median gives 15%), too strong in 21 of 26, with the right sign in 48 of 62 changes over 0.1 eV. Whether the flat cluster of six is the lower gave the observed wetting in 50 of 59 pairs, and wrongly said 'wets' in 9 and 'does not wet' in 0, while guessing that metals alone are wetted gets 50. No nitride, silica or passivated face was among these. A search of twice the effort from another seed, on 25 random pairs of this sort, ended over 0.1 eV lower for 8 of 129 structures and as much higher for 1 (by at most 1.2 eV, or 11% of that one's binding against free atoms). It found 6 forms that the first hadn't, and missed 3. With a denser mesh (and a metal one layer thicker) or a wider sheet, the binding per atom of 12 clusters of four against free atoms moved by at most 0.09 eV (2%). Heaped less flat moved by at most 0.11 eV (10% of its mean size), but for one case whose new search missed the lowest heap, by 2.0 eV.", "doubts": ["Some of these results are doubtful; see the notes after them."], "energies_eV": {"binding per atom, against lone adatoms": {"r²SCAN+rVV10": -0.2, "PBEsol": -0.36, "rev-vdW-DF2": -0.26, "HSE06+D3(BJ)": -0.08}, "binding of the last atom, against a lone adatom": {"r²SCAN+rVV10": -0.4, "PBEsol": -0.72, "rev-vdW-DF2": -0.52, "HSE06+D3(BJ)": -0.16}, "energy per atom over the bulk metal": {"r²SCAN+rVV10": 1.64, "PBEsol": 1.72, "rev-vdW-DF2": 1.81}, "binding per atom, against free atoms": {"r²SCAN+rVV10": 6.66, "PBEsol": 7.21, "rev-vdW-DF2": 6.45, "HSE06+D3(BJ)": 6.48}}, "agreement_on_the_sign": {"binding per atom, against lone adatoms": "all 3 methods agree"}, "forms_not_found": {"heaped": "The potentials' search gave no heaped structure, so DFT tried none."}, "reacted_over_the_lowest_intact_in_r²SCAN+rVV10_eV": -1.13, "structures_in_r²SCAN+rVV10": {"surface_cell_ang": [[10.87, 0.0], [0.0, 10.87]], "flat": {"shape": "a line", "raised_atoms": 0, "distances_between_neighbours_ang": [2.47], "each_atom's_nearest_in_the_slab_ang": ["Si 2.59, Si 2.59, Si 2.65, Si 2.65, Si 2.83", "Si 2.59, Si 2.59, Si 2.64, Si 2.64, Si 2.83"], "heights_over_the_clean_slab's_highest_atom_but_H_ang": [-0.33, -0.33], "largest_move_of_a_slab_atom_but_H_ang": 0.77, "bader_charge_e": 1.6, "atoms'_Hirshfeld_moments_muB": [0.2, -0.2], "moment_of_the_cell_muB": 0.0, "highest_filled_and_lowest_empty_level_on_the_mesh_from_the_vacuum_eV": [-5.06, -4.36], "binding_within_the_cluster_lifted_off_and_frozen_eV": 3.53, "binding_of_that_frozen_cluster_to_the_slab_eV": 9.79, "distance_to_its_periodic_image_ang": 9.3, "atoms_from_its_middle_ang": ["Ta -0.87 -0.87 0.00", "Ta 0.87 0.87 0.00"], "nearest_slab_atoms_ang": ["Si -3.14 0.35 0.23", "Si 0.36 -3.14 0.22", "Si 3.14 -0.35 0.23", "Si -0.35 3.14 0.23", "Si -1.43 1.43 -1.18", "Si 1.43 -1.43 -1.18", "Si 0.01 0.01 -2.55"]}, "reacted": {"shape": "a line", "distances_between_neighbours_ang": [2.95], "each_atom's_nearest_in_the_slab_ang": ["Si 2.47, Si 2.47, Si 2.60, Si 2.61, Si 2.61, Si 2.61", "Si 2.47, Si 2.47, Si 2.60, Si 2.61, Si 2.61, Si 2.61"], "heights_over_the_clean_slab's_highest_atom_but_H_ang": [-0.24, -0.24], "slab_bonds_parted": {"Si–Si": 1}, "largest_move_of_a_slab_atom_but_H_ang": 1.33, "atoms'_Hirshfeld_moments_muB": [0.0, 0.0], "moment_of_the_cell_muB": 0.0, "highest_filled_and_lowest_empty_level_on_the_mesh_from_the_vacuum_eV": [-5.23, -4.76], "distance_to_its_periodic_image_ang": 9.0, "atoms_from_its_middle_ang": ["Ta 1.04 1.04 0.00", "Ta -1.04 -1.04 0.00"], "nearest_slab_atoms_ang": ["Si 0.03 -2.81 -1.35", "Si 2.81 -0.03 -1.35", "Si -2.82 0.06 -1.32", "Si -0.06 2.82 -1.32", "Si 1.51 -1.51 0.07", "Si -1.52 1.52 0.11", "Si -1.79 -3.54 0.15", "Si 3.54 1.79 0.15", "Si -3.54 -1.78 0.18", "Si 1.78 3.54 0.18", "Si -1.30 -1.27 -2.69", "Si 1.27 1.30 -2.69"]}}, "states_in_HSE06+D3(BJ)": {"flat": {"moment_of_the_cell_muB": 0.0, "highest_filled_and_lowest_empty_level_on_the_mesh_from_the_vacuum_eV": [-5.2, -4.2]}, "clean slab": {"band_edges_from_the_vacuum_on_a_2x2_mesh_through_Gamma_eV": [-5.52, -4.79]}}, "lone_adatom": {"binding_against_the_free_atom_eV": {"r²SCAN+rVV10": 6.87, "PBEsol": 7.57, "rev-vdW-DF2": 6.7, "HSE06+D3(BJ)": 6.56}, "in_r²SCAN+rVV10": {"each_atom's_nearest_in_the_slab_ang": ["Si 2.42, Si 2.43, Si 2.43, Si 2.44, Si 2.48, Si 2.48"], "heights_over_the_clean_slab's_highest_atom_but_H_ang": [-0.09], "largest_move_of_a_slab_atom_but_H_ang": 0.68, "bader_charge_e": 0.89, "atoms'_Hirshfeld_moments_muB": [0.0], "moment_of_the_cell_muB": 1.0, "highest_filled_and_lowest_empty_level_on_the_mesh_from_the_vacuum_eV": [-5.09, -4.58]}}, "free_atom's_unpaired_electrons": {"r²SCAN+rVV10": 3.0, "PBEsol": 3.0, "rev-vdW-DF2": 3.0, "HSE06+D3(BJ)": 3.0}, "bulk_metal_cohesive_energy_eV": {"r²SCAN+rVV10": 8.3, "PBEsol": 8.93, "rev-vdW-DF2": 8.26}, "clean_slab_in_r²SCAN+rVV10": {"band_edges_from_the_vacuum_on_a_2x2_mesh_through_Gamma_eV": [-5.36, -4.98]}, "notes_on_the_results": {"doubts": ["Under the lone adatom, a slab atom over 4.5 Å away moved by 0.4 Å, so its energy may include a change of the surface itself.", "Under the flat cluster, a slab atom over 4.5 Å away moved by 0.4 Å, so its energy may include a change of the surface itself.", "The lone adatom is only metastable. A separate search found one that stretches or opens a bond of the surface, and is more strongly bound by 0.70 eV in PBEsol (8% of its binding), 0.77 eV in r²SCAN+rVV10 (10% of its binding) and 0.69 eV in rev-vdW-DF2 (9% of its binding).", "With 2 Ta a reacted structure lies lower in r²SCAN+rVV10, so the intact ones that the energies use are only metastable.", "The program questioned the state or energy of the lone adatom in HSE06+D3(BJ) (dispersion_reference_change) and the clean slab in HSE06+D3(BJ) (dispersion_reference_change)."]}, "run_times": ["relaxations with a learned potential, and not DFT, 5 runs (73 to 74 atoms): 1 to 12 s each on one shared H100.", "search for a cluster's structures on the learned potential PET-MAD-S v1.6.0, 2 runs (73 to 74 atoms): 248 to 272 s each on 8 vCPUs (AMD EPYC, Intel Xeon).", "search for a cluster's structures on the learned potential PET-OMat-S v1.0.0, 2 runs (73 to 74 atoms): 115 to 460 s each on 8 vCPUs (AMD EPYC).", "r²SCAN+rVV10 points of a first look at a cluster, in the DFT code, 10 runs (73 to 74 atoms): 115 to 890 s each on 8 vCPUs (AMD EPYC, AMD EPYC 9755, Intel Xeon).", "r²SCAN+rVV10 points of a first look at a cluster (first steps chosen on PET-MAD-S v1.6.0, corrected to them), in the DFT code, 6 runs (73 to 74 atoms): 135 to 489 s each on 8 vCPUs (AMD EPYC 9755, Intel Xeon).", "r²SCAN+rVV10 points of a first look at a cluster (first steps chosen on PET-OMat-S v1.0.0, corrected to them), in the DFT code, 4 runs (73 to 74 atoms): 182 to 383 s each on 8 vCPUs (AMD EPYC, Intel Xeon).", "r²SCAN+rVV10 points that relax a cluster (first steps chosen on PET-MAD-S v1.6.0, corrected to them), in the DFT code, 4 runs (73 to 74 atoms): 156 to 388 s each on 8 vCPUs (AMD EPYC, Intel Xeon).", "r²SCAN+rVV10 points that relax a cluster (first steps chosen on PET-OMat-S v1.0.0, corrected to them), in the DFT code (74 atoms): 229 s on 8 vCPUs (Intel Xeon).", "r²SCAN+rVV10 points that relax a cluster, with the search for lower states (first steps chosen on PET-MAD-S v1.6.0, corrected to them), in the DFT code, 4 runs (73 to 74 atoms): 174 to 2,785 s each on 16 vCPUs (AMD EPYC, Intel Xeon).", "PBEsol points that relax a cluster, with the search for lower states (first steps chosen on PET-MAD-S v1.6.0, corrected to them), in the DFT code, 2 runs (73 to 74 atoms): 111 to 237 s each on 16 vCPUs (AMD EPYC).", "rev-vdW-DF2 points that relax a cluster, with the search for lower states (first steps chosen on PET-MAD-S v1.6.0, corrected to them), in the DFT code, 2 runs (73 to 74 atoms): 277 to 1,119 s each on 16 vCPUs (Intel Xeon).", "HSE06+D3(BJ) single point of a cluster on its slab, with the search for lower states, in the DFT code, 2 runs (73 to 74 atoms): 28 to 68 s each on one H100.", "r²SCAN+rVV10 single points of a cluster lifted off its slab, with the search for lower states, in the DFT code (2 atoms): 245 s on 8 vCPUs (Intel Xeon).", "r²SCAN+rVV10 relaxation of a clean slab (72 atoms): 71 s on 16 vCPUs (AMD EPYC).", "test of whether clusters break a slab's bonds, on the learned potential PET-MAD-S v1.6.0 (76 atoms): 112 s on 4 vCPUs (Intel Xeon).", "test of whether clusters break a slab's bonds, on the learned potential PET-OMat-S v1.0.0 (76 atoms): 74 s on 4 vCPUs (Intel Xeon).", "drawing of a cluster's random starts, 14 runs (73 to 78 atoms): 3 to 4 s each on 4 vCPUs (AMD EPYC, Intel Xeon).", "r²SCAN+rVV10 points that relax a cluster, in the DFT code (73 atoms): 71 s on 8 vCPUs (AMD EPYC).", "r²SCAN+rVV10 points that relax a cluster, with the search for lower states, in the DFT code (73 atoms): 362 s on 16 vCPUs (Intel Xeon).", "PBEsol relaxation of a clean slab, 2 runs (72 atoms): 16 to 53 s each on 16 vCPUs (AMD EPYC).", "rev-vdW-DF2 relaxation of a clean slab, 2 runs (72 atoms): 32 to 65 s each on 16 vCPUs (AMD EPYC).", "r²SCAN+rVV10 single point of a clean slab, with the search for lower states, in the DFT code (72 atoms): 67 s on 16 vCPUs (AMD EPYC).", "r²SCAN+rVV10 states of a free atom in the DFT code (1 atoms): 64 s on 8 vCPUs (AMD EPYC).", "r²SCAN+rVV10 relaxation of a bulk metal in the DFT code (1 atoms): 15 s on 8 vCPUs (AMD EPYC).", "r²SCAN+rVV10 single point of a clean slab, for its band edges, in the DFT code (72 atoms): 10 s on one H200.", "PBEsol single point of a clean slab, with the search for lower states, in the DFT code (72 atoms): 50 s on 16 vCPUs (AMD EPYC).", "PBEsol states of a free atom in the DFT code (1 atoms): 22 s on 8 vCPUs (AMD EPYC).", "PBEsol relaxation of a bulk metal in the DFT code (1 atoms): 12 s on 8 vCPUs (AMD EPYC).", "rev-vdW-DF2 single point of a clean slab, with the search for lower states, in the DFT code (72 atoms): 58 s on 16 vCPUs (AMD EPYC).", "rev-vdW-DF2 states of a free atom in the DFT code (1 atoms): 44 s on 8 vCPUs (AMD EPYC).", "rev-vdW-DF2 relaxation of a bulk metal in the DFT code (1 atoms): 13 s on 8 vCPUs (AMD EPYC).", "HSE06+D3(BJ) single point of a clean slab, with the search for lower states, in the DFT code (72 atoms): 29 s on one H100.", "HSE06+D3(BJ) states of a free atom in the DFT code (1 atoms): 63 s on 8 vCPUs (AMD EPYC).", "HSE06+D3(BJ) single point of a clean slab, for its band edges, in the DFT code (72 atoms): 12 s on one H200."]}